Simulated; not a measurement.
{"material": "P2₁/c La₂Si₂O₇(001) on P-3m1 CaZn₂P₂(0001)", "family": "junctions of semiconductors and insulators", "design": {"substrate": "CaZn2P2", "film": "La2Si2O7", "fit": 1}, "method": "One abrupt interface between two stoichiometric slabs in vacuum, at 0 K, with the film strained to the substrate. Indices are on the axes of each space group's standard setting. Each crystal was relaxed beforehand in r²SCAN+rVV10 in VASP. The learned potential PET-MAD ranked its faces and endings, and with D3 chose the arrangement, and but for magnetic metals and some other magnets set the film's thinning and inner displacements and each slab's far face, which DFT holds as they are. r²SCAN+rVV10 in our DFT code (PAW, 480 eV, dipole correction) relaxed up to 6 Å on each side of the interface, and the same atoms of each slab alone, for up to three pairs of endings. The values are those of the pair with the highest work of separation less the cost of its two cuts, which is the potential's less what the bare slabs gain in DFT. Band edges are those of the unstrained bulk crystals in HSE06, plus any spin–orbit shift from r²SCAN in VASP, lined up by the atoms' potentials in each slab's middle, and followed to the interface along any field there.", "check_against_measurements": {"summary": "The valence offsets were compared with published measurements on 103 pairs, whatever face was measured, and the conduction offsets on 40, many of them derived from measured gaps. They were 0.91 and 0.93 eV off (root mean square). Half of the valence offsets were within 0.38 eV, but 19 missed by over 1 eV, and the worst by 3.9 eV. Sorted afterwards, those with a face that is said to be made neutral by a partly filled plane, or with a warning of a field, did no better than predicting no change, and those with a gap of over 6 eV were about 1.2 eV off. The work and the dipole are unchecked. About a fifth of the library was added after this comparison: most of its magnets, ordered alloys and semimetals, every crystal of over 24 atoms, and those with Pr, Nd or a noble gas.", "properties": {"valence offset": {"bar": "missed, with a mean error in a change of 0.92 eV, against a bar of 0.35 and 1.76 for predicting no change", "least_change_taken_as_resolved": "0.95 eV"}, "conduction offset": {"bar": "missed, with a mean error in a change of 0.70 eV, against a bar of 0.35 and 1.42 for predicting no change", "least_change_taken_as_resolved": "0.95 eV"}}}, "warnings": ["Only those faces of La₂Si₂O₇ that have small cells were tried, so it may have one of lower energy.", "Nothing tests how far the two crystals would react in time, or whether this interface could be grown. Other faces, endings or oxygen contents can give very different values."], "caution": "Some of these results are doubtful; see the notes after them.", "substrate": {"formula": "CaZn2P2", "space_group": "P-3m1", "lattice_lengths_A": [4.004, 4.004, 6.79], "face": "(0001)", "cells_in_the_ending": 1, "outer_planes_before_relaxing": "Zn, P at 0.7 Å, Ca at 2.5 Å", "on_the_relaxed_bare_face": "each element's outermost atom lies at a depth of 0.0 Å for Zn, 0.4 Å for P and 2.3 Å for Ca", "hse06_gap_eV": 1.5, "r2scan_rvv10_gap_without_spin_orbit_coupling_eV": 1.08, "spin_orbit_coupling_included": true, "bare_ionisation_energy_eV": 4.83, "bare_electron_affinity_eV": 3.33}, "film": {"formula": "La2Si2O7", "space_group": "P2_1/c", "lattice_lengths_A": [5.424, 8.746, 14.177], "face": "(001)", "cells_in_the_ending": 1, "outer_planes_before_relaxing": "LaO₂, SiO at 0.9 Å, LaO₂ at 2.1 Å, O₂ at 2.4 Å", "on_the_relaxed_bare_face": "each element's outermost atom lies at a depth of 0.0 Å for O, 1.0 Å for La and 1.2 Å for Si", "note": "The lattice lengths are the unstrained crystal's, and the bare levels the strained film's.", "hse06_gap_eV": 6.95, "r2scan_rvv10_gap_without_spin_orbit_coupling_eV": 5.57, "spin_orbit_coupling_included": true, "bare_ionisation_energy_eV": 7.15, "bare_electron_affinity_eV": 0.2}, "fit": "2 cells of La₂Si₂O₇(001) on 7 of CaZn₂P₂(0001), with [1-10] along [5-4-10], in 97.2 Å² and 272 atoms; the film is strained by +4.9% and −2.4% in the plane and −1.2% along its normal", "values": {"valence_offset_eV": -3.4, "conduction_offset_eV": 2.05, "work_of_separation_J_per_m2": 0.79, "shortest_distance_across_A": 1.98, "interface_dipole_eV": -1.08, "alignment": "straddling (type I), with the lower conduction edge in CaZn₂P₂ and the higher valence edge in CaZn₂P₂"}, "standard_errors": {}, "definitions": {"valence_offset_eV": "The film's valence edge less the substrate's.", "conduction_offset_eV": "The film's conduction edge less the substrate's.", "work_of_separation_J_per_m2": "The energy to part the interface into two relaxed slabs, with the film still strained.", "shortest_distance_across_A": "The shortest distance between an atom of the substrate and one of the film.", "interface_dipole_eV": "How far joining raises the film's levels against the substrate's, from where a common vacuum level puts them."}, "search": ["the learned potential PET-MAD, with D3's dispersion, relaxed 64 placings of 2 pairs of endings, and has a work of separation of 0.86 J/m² for this one", "CaZn₂P₂ ends, before relaxing and in one cell of its face, in Zn, P at 0.7 Å, Ca at 2.5 Å", "La₂Si₂O₇ ends, before relaxing and in one cell of its face, in LaO₂, SiO at 0.9 Å, LaO₂ at 2.1 Å, O₂ at 2.4 Å"], "other_endings": ["in the same DFT with La₂Si₂O₇ ending in LaO, O at 0.4 Å, SiO at 1.2 Å, LaO₂ at 2.4 Å, which ranks 0.35 J/m² behind: valence offset −2.81 eV, conduction offset +2.64 eV, dipole −0.64 eV and work of separation 0.60 J/m², with a bare ionisation energy of 7.00 eV for La₂Si₂O₇ and O–Zn nearest across (its joined cell's furthest atom, of O, moved 1.08 Å; less sure, for a rearranged bare slab)"], "bonding": "shortest distance across 1.98 Å (O–Zn, the film's atom first); contacts within 1.17 times their covalent radii and 0.7 Å of both atoms' shortest: O–Zn 4.1 per nm² at 1.98–2.18 Å, La–P 4.1 per nm² at 3.12–3.54 Å, La–Zn 2.1 per nm² at 3.44–3.55 Å", "structure": {"cell_A": [[-2.002, 10.402, 0.0], [-8.007, -6.935, 0.0], [0.0, 0.0, 60.48]], "symbols": "Zn P Ca P Zn Zn P Ca P Zn Zn P Ca P Zn Zn P Ca P Zn Zn P Ca P Zn Zn P Ca P Zn Zn P Ca P Zn Zn P Ca P Zn Zn P Ca P Zn Zn P Ca P Zn Zn P Ca P Zn Zn P Ca P Zn Zn P Ca P Zn Zn P Ca P Zn Zn P Ca P Zn Zn P Ca P Zn Zn P Ca P Zn Zn P Ca P Zn Zn P Ca P Zn Zn P Ca P Zn Zn P Ca P Zn Zn P Ca P Zn Zn P Ca P Zn Zn P Ca P Zn Zn P Ca P Zn Zn P Ca P Zn Zn P Ca P Zn Zn P Ca P Zn O O La Si O O La O O O Si Si O O O La O O Si La O O O O La Si O O La O O O Si Si O O O La O O Si La O O O O La Si O O La O O O Si Si O O O La O O Si La O O O O La Si O O La O O O Si Si O O O La O O Si La O O O O La Si O O La O O O Si Si O O O La O O Si La O O O O La Si O O La O O O Si Si O O O La O O Si La O O", "substrate_atoms": 140, "positions_from_the_learned_potential_A": [[-4.01, -2.31, 7.09], [-6.01, -1.16, 7.45], [-6.01, -3.47, 9.36], [-4.0, -2.31, 11.13], [-6.01, -1.16, 11.83], [-4.0, -2.31, 13.64], [-6.01, -1.16, 14.34], [-6.01, -3.47, 16.13], [-4.0, -2.31, 17.92], [-6.01, -1.16, 18.62], [-4.0, -2.31, 20.43], [-6.01, -1.16, 21.13], [-6.01, -3.47, 22.92], [-4.0, -2.31, 24.71], [-6.01, -1.16, 25.41], [-4.0, -2.31, 27.22], [-6.0, -1.15, 27.94], [-6.02, -3.47, 29.73], [-3.91, -2.3, 31.5], [-6.03, -1.27, 32.04], [-6.01, 1.16, 7.09], [-8.01, 2.31, 7.45], [-8.01, -0.0, 9.36], [-6.01, 1.16, 11.13], [-8.01, 2.31, 11.83], [-6.01, 1.16, 13.64], [-8.01, 2.31, 14.34], [-8.01, -0.0, 16.13], [-6.01, 1.16, 17.92], [-8.01, 2.31, 18.62], [-6.01, 1.16, 20.43], [-8.01, 2.31, 21.13], [-8.01, -0.0, 22.92], [-6.01, 1.16, 24.71], [-8.01, 2.31, 25.41], [-6.01, 1.16, 27.22], [-8.02, 2.3, 27.92], [-8.02, -0.04, 29.72], [-6.0, 1.14, 31.97], [-7.97, 2.41, 31.88], [-2.0, 1.16, 7.09], [-4.01, 2.31, 7.45], [-4.0, -0.0, 9.36], [-2.0, 1.16, 11.13], [-4.0, 2.31, 11.83], [-2.0, 1.16, 13.64], [-4.0, 2.31, 14.34], [-4.0, -0.0, 16.13], [-2.0, 1.16, 17.92], [-4.0, 2.31, 18.62], [-2.0, 1.16, 20.43], [-4.0, 2.31, 21.13], [-4.0, -0.0, 22.92], [-2.0, 1.16, 24.71], [-4.0, 2.31, 25.41], [-2.0, 1.16, 27.22], [-4.01, 2.3, 27.92], [-4.01, 0.02, 29.75], [-1.91, 1.19, 31.82], [-3.95, 2.32, 32.02], [-4.01, 4.62, 7.09], [-6.01, 5.78, 7.45], [-6.01, 3.47, 9.36], [-4.0, 4.62, 11.13], [-6.01, 5.78, 11.83], [-4.0, 4.62, 13.64], [-6.01, 5.78, 14.34], [-6.01, 3.47, 16.13], [-4.0, 4.62, 17.92], [-6.01, 5.78, 18.62], [-4.0, 4.62, 20.43], [-6.01, 5.78, 21.13], [-6.01, 3.47, 22.92], [-4.0, 4.62, 24.71], [-6.01, 5.78, 25.41], [-4.0, 4.62, 27.22], [-6.02, 5.78, 27.9], [-6.05, 3.49, 29.64], [-4.07, 4.52, 31.24], [-5.93, 5.67, 32.16], [-8.01, 4.62, 7.09], [-8.01, -4.62, 7.45], [-0.0, -0.0, 9.36], [-8.01, 4.62, 11.13], [-8.01, -4.62, 11.83], [-8.01, 4.62, 13.64], [-8.01, -4.62, 14.34], [0.0, 0.0, 16.13], [-8.01, 4.62, 17.92], [-8.01, -4.62, 18.62], [-8.01, 4.62, 20.43], [-8.01, -4.62, 21.13], [0.0, 0.0, 22.92], [-8.01, 4.62, 24.71], [-8.01, -4.62, 25.41], [-8.01, 4.62, 27.22], [-8.0, -4.62, 27.9], [-7.98, -6.85, 29.71], [-7.99, 4.67, 31.54], [-7.88, -4.53, 32.42], [-8.01, -2.31, 7.09], [-2.0, 5.78, 7.45], [-2.0, 3.47, 9.36], [-8.01, -2.31, 11.13], [-2.0, 5.78, 11.83], [-8.01, -2.31, 13.64], [-2.0, 5.78, 14.34], [-2.0, 3.47, 16.13], [-8.01, -2.31, 17.92], [-2.0, 5.78, 18.62], [-8.01, -2.31, 20.43], [-2.0, 5.78, 21.13], [-2.0, 3.47, 22.92], [-8.01, -2.31, 24.71], [-2.0, 5.78, 25.41], [-8.01, -2.31, 27.22], [-2.0, 5.77, 27.9], [-1.97, 3.42, 29.69], [-8.09, -2.3, 31.47], [-2.22, 5.66, 31.98], [-2.0, 8.09, 7.09], [-2.0, -1.16, 7.45], [-4.0, 6.93, 9.36], [-2.0, 8.09, 11.13], [-2.0, -1.16, 11.83], [-2.0, 8.09, 13.64], [-2.0, -1.16, 14.34], [-4.0, 6.93, 16.13], [-2.0, 8.09, 17.92], [-2.0, -1.16, 18.62], [-2.0, 8.09, 20.43], [-2.0, -1.16, 21.13], [-4.0, 6.93, 22.92], [-2.0, 8.09, 24.71], [-2.0, -1.16, 25.41], [-2.0, 8.09, 27.22], [-2.0, -1.14, 27.93], [-4.0, 6.9, 29.64], [-1.95, 8.11, 31.51], [-1.91, -1.1, 31.86], [-7.66, -3.32, 52.16], [-7.03, 5.57, 53.39], [-7.02, -5.32, 52.47], [-6.08, 6.08, 52.17], [-3.97, -2.75, 51.92], [-6.03, -0.54, 51.03], [-3.08, -1.01, 50.98], [-0.88, 1.1, 50.93], [-6.98, 5.4, 50.87], [-8.44, 3.31, 50.75], [-6.97, 3.87, 50.3], [-5.97, -0.95, 49.48], [-4.43, -0.76, 48.97], [-6.58, -2.4, 49.04], [-6.83, 0.27, 48.77], [-7.91, -6.66, 48.7], [-6.79, 3.77, 48.7], [-6.79, -4.8, 47.71], [-6.61, -3.19, 47.6], [-3.33, -1.38, 46.87], [-5.24, -2.93, 46.78], [-7.81, -2.56, 46.68], [-8.97, 2.74, 46.61], [-1.24, 0.52, 46.51], [-6.79, 4.66, 46.42], [-2.3, 9.88, 45.69], [-6.13, -0.18, 45.59], [-3.9, -2.0, 44.6], [-6.4, -2.29, 44.6], [-5.99, -4.86, 44.45], [-9.88, 3.58, 44.25], [-8.46, -4.17, 44.2], [-7.41, -5.34, 43.78], [-3.62, -1.98, 43.02], [-7.57, -1.42, 42.6], [-3.15, -0.49, 42.55], [-5.04, -2.46, 42.34], [-6.63, 5.38, 42.2], [-7.13, -5.31, 42.19], [-6.9, 3.27, 41.2], [-2.72, 0.14, 41.11], [-6.24, -1.58, 40.38], [-6.78, 0.84, 40.29], [-4.05, 0.35, 40.18], [-5.22, 5.64, 40.12], [-5.79, -4.39, 40.02], [-7.7, -5.93, 39.93], [-6.42, 6.23, 39.15], [-4.17, -2.58, 38.97], [-6.33, -0.74, 38.2], [-3.01, -0.62, 38.15], [-1.15, 1.11, 38.0], [-6.49, 5.39, 37.74], [-8.64, 3.77, 37.71], [-7.08, 3.95, 37.26], [-6.02, -0.95, 36.65], [-4.49, -0.56, 36.23], [-6.17, -2.56, 36.26], [-6.88, 0.25, 35.94], [-7.98, -6.32, 35.67], [-7.02, 3.58, 35.69], [-7.22, -4.39, 34.45], [-7.08, -2.84, 34.87], [-3.79, -2.2, 34.57], [-6.06, -1.95, 33.91], [-8.46, -2.07, 35.05], [-4.65, 5.34, 52.16], [-2.02, 3.84, 53.39], [-4.01, 3.35, 52.47], [-1.08, 4.35, 52.17], [-8.98, -1.01, 51.92], [-3.02, 8.12, 51.03], [-8.08, 0.73, 50.98], [-5.89, 2.83, 50.93], [-1.97, 3.67, 50.87], [-3.44, 1.57, 50.75], [-1.96, 2.13, 50.3], [-2.97, 7.72, 49.48], [-9.44, 0.97, 48.97], [-3.57, 6.27, 49.04], [-1.83, -1.46, 48.77], [-4.9, 2.01, 48.7], [-1.78, 2.04, 48.7], [-3.79, 3.87, 47.71], [-3.61, 5.48, 47.6], [-8.33, 0.35, 46.87], [-2.24, 5.74, 46.78], [-4.8, 6.11, 46.68], [-3.97, 1.01, 46.61], [-6.25, 2.25, 46.51], [-1.79, 2.93, 46.42], [-5.31, 1.21, 45.69], [-3.12, 8.49, 45.59], [-8.9, -0.27, 44.6], [-3.4, 6.37, 44.6], [-2.98, 3.81, 44.45], [-4.87, 1.84, 44.25], [-5.46, 4.5, 44.2], [-4.41, 3.33, 43.78], [-8.62, -0.25, 43.02], [-4.56, 7.25, 42.6], [-8.15, 1.24, 42.55], [-2.04, 6.21, 42.34], [-1.62, 3.64, 42.2], [-4.12, 3.36, 42.19], [-1.9, 1.53, 41.2], [-7.72, 1.87, 41.11], [-3.24, 7.09, 40.38], [-1.77, -0.9, 40.29], [-9.06, 2.08, 40.18], [-8.22, -3.03, 40.12], [-2.78, 4.28, 40.02], [-4.69, 2.73, 39.93], [-1.41, 4.52, 39.18], [-1.24, 6.12, 39.07], [-3.11, 8.09, 38.06], [-8.16, 1.02, 38.1], [-6.21, 2.74, 37.97], [-1.49, 3.75, 37.75], [-3.58, 2.02, 37.74], [-2.04, 2.3, 37.27], [-3.06, 7.95, 36.45], [-9.53, 1.13, 35.96], [-3.97, 6.68, 35.98], [-1.82, -1.15, 35.8], [-5.02, 2.17, 35.74], [-1.85, 1.94, 35.72], [-4.0, 4.05, 35.25], [-3.96, 5.55, 34.74], [-8.46, -0.08, 34.18], [-2.67, 6.03, 33.88], [-5.38, 6.0, 34.03]], "relaxed_positions_A": [[-4.01, -2.31, 7.09], [-6.01, -1.16, 7.45], [-6.01, -3.47, 9.36], [-4.0, -2.31, 11.13], [-6.01, -1.16, 11.83], [-4.0, -2.31, 13.64], [-6.01, -1.16, 14.34], [-6.01, -3.47, 16.13], [-4.0, -2.31, 17.92], [-6.01, -1.16, 18.62], [-4.0, -2.31, 20.43], [-6.01, -1.16, 21.13], [-6.01, -3.47, 22.92], [-4.0, -2.31, 24.71], [-6.01, -1.16, 25.41], [-4.0, -2.31, 27.22], [-6.0, -1.15, 27.94], [-6.02, -3.47, 29.74], [-3.91, -2.3, 31.5], [-6.01, -1.25, 32.06], [-6.01, 1.16, 7.09], [-8.01, 2.31, 7.45], [-8.01, -0.0, 9.36], [-6.01, 1.16, 11.13], [-8.01, 2.31, 11.83], [-6.01, 1.16, 13.64], [-8.01, 2.31, 14.34], [-8.01, 0.0, 16.13], [-6.01, 1.16, 17.92], [-8.01, 2.31, 18.62], [-6.01, 1.16, 20.43], [-8.01, 2.31, 21.13], [-8.01, 0.0, 22.92], [-6.01, 1.16, 24.71], [-8.01, 2.31, 25.41], [-6.01, 1.16, 27.22], [-8.01, 2.3, 27.93], [-8.02, -0.04, 29.72], [-6.0, 1.15, 31.97], [-7.97, 2.42, 31.9], [-2.0, 1.16, 7.09], [-4.01, 2.31, 7.45], [-4.0, -0.0, 9.36], [-2.0, 1.16, 11.13], [-4.0, 2.31, 11.83], [-2.0, 1.16, 13.64], [-4.0, 2.31, 14.34], [-4.0, 0.0, 16.13], [-2.0, 1.16, 17.92], [-4.0, 2.31, 18.62], [-2.0, 1.16, 20.43], [-4.0, 2.31, 21.13], [-4.0, 0.0, 22.92], [-2.0, 1.16, 24.71], [-4.0, 2.31, 25.41], [-2.0, 1.16, 27.22], [-4.01, 2.3, 27.92], [-4.01, 0.01, 29.73], [-1.92, 1.21, 31.79], [-3.96, 2.33, 32.01], [-4.01, 4.62, 7.09], [-6.01, 5.78, 7.45], [-6.01, 3.47, 9.36], [-4.0, 4.62, 11.13], [-6.01, 5.78, 11.83], [-4.0, 4.62, 13.64], [-6.01, 5.78, 14.34], [-6.01, 3.47, 16.13], [-4.0, 4.62, 17.92], [-6.01, 5.78, 18.62], [-4.0, 4.62, 20.43], [-6.01, 5.78, 21.13], [-6.01, 3.47, 22.92], [-4.0, 4.62, 24.71], [-6.01, 5.78, 25.41], [-4.0, 4.62, 27.22], [-6.01, 5.79, 27.9], [-6.04, 3.49, 29.64], [-4.06, 4.52, 31.26], [-5.93, 5.67, 32.16], [-8.01, 4.62, 7.09], [-8.01, -4.62, 7.45], [-0.0, -0.0, 9.36], [-8.01, 4.62, 11.13], [-8.01, -4.62, 11.83], [-8.01, 4.62, 13.64], [-8.01, -4.62, 14.34], [0.0, 0.0, 16.13], [-8.01, 4.62, 17.92], [-8.01, -4.62, 18.62], [-8.01, 4.62, 20.43], [-8.01, -4.62, 21.13], [0.0, 0.0, 22.92], [-8.01, 4.62, 24.71], [-8.01, -4.62, 25.41], [-8.01, 4.62, 27.22], [-8.0, -4.62, 27.91], [-7.98, -6.85, 29.71], [-7.98, 4.68, 31.55], [-7.89, -4.52, 32.4], [-8.01, -2.31, 7.09], [-2.0, 5.78, 7.45], [-2.0, 3.47, 9.36], [-8.01, -2.31, 11.13], [-2.0, 5.78, 11.83], [-8.01, -2.31, 13.64], [-2.0, 5.78, 14.34], [-2.0, 3.47, 16.13], [-8.01, -2.31, 17.92], [-2.0, 5.78, 18.62], [-8.01, -2.31, 20.43], [-2.0, 5.78, 21.13], [-2.0, 3.47, 22.92], [-8.01, -2.31, 24.71], [-2.0, 5.78, 25.41], [-8.01, -2.31, 27.22], [-2.0, 5.78, 27.9], [-1.97, 3.44, 29.69], [-8.08, -2.3, 31.48], [-2.21, 5.66, 31.97], [-2.0, 8.09, 7.09], [-2.0, -1.16, 7.45], [-4.0, 6.93, 9.36], [-2.0, 8.09, 11.13], [-2.0, -1.16, 11.83], [-2.0, 8.09, 13.64], [-2.0, -1.16, 14.34], [-4.0, 6.93, 16.13], [-2.0, 8.09, 17.92], [-2.0, -1.16, 18.62], [-2.0, 8.09, 20.43], [-2.0, -1.16, 21.13], [-4.0, 6.93, 22.92], [-2.0, 8.09, 24.71], [-2.0, -1.16, 25.41], [-2.0, 8.09, 27.22], [-2.0, -1.14, 27.93], [-4.0, 6.91, 29.65], [-1.95, 8.12, 31.54], [-1.92, -1.09, 31.86], [-7.65, -3.33, 52.18], [-7.03, 5.56, 53.41], [-7.01, -5.32, 52.49], [-6.08, 6.08, 52.19], [-3.97, -2.75, 51.94], [-6.02, -0.55, 51.05], [-3.08, -1.01, 51.0], [-0.88, 1.09, 50.95], [-6.98, 5.39, 50.89], [-8.44, 3.3, 50.77], [-6.96, 3.86, 50.32], [-5.97, -0.96, 49.5], [-4.43, -0.77, 48.99], [-6.58, -2.41, 49.06], [-6.83, 0.26, 48.79], [-7.9, -6.67, 48.72], [-6.78, 3.76, 48.72], [-6.79, -4.81, 47.73], [-6.61, -3.2, 47.62], [-3.33, -1.39, 46.89], [-5.24, -2.93, 46.8], [-7.8, -2.57, 46.7], [-8.97, 2.73, 46.63], [-1.24, 0.51, 46.53], [-6.79, 4.65, 46.44], [-2.3, 9.88, 45.71], [-6.12, -0.19, 45.61], [-3.9, -2.01, 44.63], [-6.4, -2.3, 44.62], [-5.98, -4.87, 44.47], [-9.88, 3.57, 44.27], [-8.46, -4.17, 44.22], [-7.41, -5.34, 43.8], [-3.61, -1.99, 43.04], [-7.56, -1.43, 42.62], [-3.14, -0.5, 42.57], [-5.04, -2.47, 42.37], [-6.62, 5.37, 42.22], [-7.13, -5.32, 42.21], [-6.9, 3.26, 41.22], [-2.71, 0.13, 41.13], [-6.24, -1.58, 40.4], [-6.77, 0.83, 40.31], [-4.05, 0.34, 40.2], [-5.22, 5.64, 40.14], [-5.79, -4.39, 40.04], [-7.7, -5.94, 39.95], [-6.42, 6.23, 39.17], [-4.17, -2.58, 38.99], [-6.34, -0.73, 38.22], [-3.01, -0.62, 38.17], [-1.16, 1.11, 38.03], [-6.49, 5.41, 37.75], [-8.64, 3.77, 37.74], [-7.08, 3.96, 37.28], [-6.04, -0.95, 36.67], [-4.51, -0.56, 36.25], [-6.21, -2.56, 36.28], [-6.9, 0.24, 35.96], [-7.99, -6.33, 35.68], [-7.01, 3.58, 35.71], [-7.21, -4.41, 34.47], [-7.09, -2.85, 34.88], [-3.81, -2.26, 34.63], [-6.07, -1.95, 33.93], [-8.48, -2.1, 35.05], [-4.65, 5.34, 52.18], [-2.02, 3.83, 53.41], [-4.01, 3.34, 52.49], [-1.08, 4.34, 52.19], [-8.98, -1.02, 51.94], [-3.02, 8.12, 51.05], [-8.08, 0.72, 51.0], [-5.89, 2.83, 50.95], [-1.97, 3.66, 50.89], [-3.44, 1.57, 50.77], [-1.96, 2.12, 50.32], [-2.97, 7.71, 49.5], [-9.44, 0.97, 48.99], [-3.57, 6.26, 49.06], [-1.82, -1.47, 48.79], [-4.9, 2.0, 48.72], [-1.78, 2.03, 48.72], [-3.78, 3.86, 47.73], [-3.61, 5.47, 47.62], [-8.33, 0.34, 46.89], [-2.24, 5.74, 46.8], [-4.8, 6.1, 46.7], [-3.97, 1.0, 46.63], [-6.25, 2.24, 46.53], [-1.78, 2.92, 46.44], [-5.3, 1.21, 45.71], [-3.12, 8.48, 45.61], [-8.9, -0.28, 44.63], [-3.39, 6.37, 44.62], [-2.98, 3.8, 44.47], [-4.87, 1.84, 44.27], [-5.46, 4.49, 44.22], [-4.4, 3.33, 43.8], [-8.62, -0.25, 43.04], [-4.56, 7.24, 42.62], [-8.15, 1.23, 42.57], [-2.04, 6.2, 42.37], [-1.62, 3.64, 42.22], [-4.12, 3.35, 42.21], [-1.9, 1.53, 41.22], [-7.72, 1.86, 41.13], [-3.23, 7.08, 40.4], [-1.77, -0.91, 40.31], [-9.05, 2.07, 40.2], [-8.22, -3.03, 40.14], [-2.78, 4.27, 40.04], [-4.69, 2.73, 39.95], [-1.41, 4.51, 39.2], [-1.24, 6.12, 39.08], [-3.12, 8.09, 38.07], [-8.16, 1.03, 38.12], [-6.22, 2.75, 38.0], [-1.49, 3.75, 37.75], [-3.59, 2.02, 37.76], [-2.05, 2.3, 37.28], [-3.06, 7.94, 36.47], [-9.54, 1.16, 35.97], [-3.93, 6.63, 36.0], [-1.87, -1.18, 35.82], [-5.03, 2.18, 35.77], [-1.87, 1.9, 35.74], [-3.97, 4.02, 35.22], [-3.94, 5.53, 34.73], [-8.47, -0.1, 34.19], [-2.67, 6.04, 33.86], [-5.36, 5.98, 34.04]], "largest_force_eV_per_A": 0.075}, "notes_on_the_results": {"warnings": ["The joined cell has rearranged, moving an atom of O in La₂Si₂O₇ by 1.5 Å, and another search could end elsewhere.", "Alone, the slab of La₂Si₂O₇ has rearranged, moving an atom of O by 1.4 Å, much as in the joined cell. Its bare levels are that slab's, and the work is measured against it."]}, "run_times": ["structure search with the learned potential PET-MAD and D3 (272 atoms): 732 s on 16 vCPUs (Intel Xeon).", "r²SCAN+rVV10 potentials and edges of a bulk crystal in our DFT code, 2 runs (5 to 44 atoms): 6 to 11 s each on 16 vCPUs (AMD EPYC).", "HSE06 band edges of a bulk crystal in our DFT code (5 atoms): 8 s on 16 vCPUs (AMD EPYC).", "HSE06 band edges of a bulk crystal in our DFT code (44 atoms): 19 s on 60 vCPUs (AMD EPYC).", "r²SCAN+rVV10 relaxation of a slab in our DFT code, 5 runs (132 to 272 atoms): 92 to 1,384 s each on 16 vCPUs (AMD EPYC).", "r²SCAN+rVV10 single point of a slab in our DFT code, 5 runs (132 to 272 atoms): 42 to 380 s each on 16 vCPUs (AMD EPYC)."]}